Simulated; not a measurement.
{"material": "P6₃/mmc MnSb(10-10) on R3m BaTiO₃(11-20)", "family": "metals on semiconductors and insulators", "design": {"substrate": "BaTiO3 R3m", "film": "MnSb", "fit": 1}, "method": "One abrupt interface between two stoichiometric slabs in vacuum, at 0 K, with the film strained to the substrate. Indices are on the axes of each space group's standard setting. Each crystal was relaxed beforehand in r²SCAN+rVV10 in VASP. The learned potential PET-MAD ranked its faces and endings, and with D3 chose the arrangement, and but for magnetic metals and some other magnets set the film's thinning and inner displacements and each slab's far face, which DFT holds as they are. r²SCAN+rVV10 in our DFT code (PAW, 480 eV, dipole correction) relaxed up to 6 Å on each side of the interface, and the same atoms of each slab alone, for up to three pairs of endings. The values are those of the pair with the highest work of separation less the cost of its two cuts, which is the potential's less what the bare slabs gain in DFT. Band edges are those of the unstrained bulk crystals in HSE06, plus any spin–orbit shift from r²SCAN in VASP, lined up by the atoms' potentials in each slab's middle, and followed to the interface along any field there.", "check_against_measurements": {"summary": "The barriers were compared with published measurements on 249 pairs, whatever face was measured and with a pair's two barriers related by its measured gap, and were 0.45 eV off for electrons and 0.53 for holes (root mean square), with the largest misses on wide gaps. Their differences between two substrates under one metal beat predicting none, though for electrons only narrowly without the gaps of over 5 eV, but those between two metals on one substrate didn't: they were 0.44 eV off against 0.38, though 70% of those measured at 0.2 eV or more had the right sign. The works were compared with those of 62 pairs, mostly from liquid drops on ceramics or glass and then raised by 28% (the median by which the solid metals' calculated surface energies exceed their liquids' measured surface tensions), and were 0.76 J/m² too high on average, most of all on nitrides, SiC and diamond, and their differences were worse than predicting none (1.04 against 0.54 J/m²). The dipole is unchecked. Where two metals' barriers were calculated to differ by 0.65 eV or more, the measured difference was typically a third of that, so a ranking of metals is the calculation's, and may not hold in real contacts. The 25 electron barriers that were calculated at 0.6 eV or less, with 1.5 eV or more for holes, were 0.5 eV too low on average. About a fifth of the library was added after this comparison: most of its magnets, ordered alloys and semimetals, every crystal of over 24 atoms, and those with Pr, Nd or a noble gas. Eleven electron barriers with those metals, seven of them Cr's, were then 0.77 eV off, or 0.43 without Cr on BN, which was 2.2 eV too low. Three more were stopped unfinished.", "properties": {"electron barrier": {"bar": "missed, with an error in a change of substrate of 0.63 eV, against a bar of 0.40 and 1.31 for predicting no change", "least_change_taken_as_resolved": "0.65 eV"}, "hole barrier": {"bar": "missed, with an error in a change of substrate of 0.80 eV, against a bar of 0.40 and 1.71 for predicting no change", "least_change_taken_as_resolved": "0.8 eV"}}, "failed": {"a barrier's change between two metals on one substrate": "an error of 0.44 eV, against a bar of 0.40 and 0.38 for predicting no change", "work of separation": "an error in a change of 1.04 J/m², against a bar of 0.45 and 0.54 for predicting no change"}}, "known_limit": "Against measurements of liquid metals on crystals with a gap, this method's works of separation did worse than predicting no change. They are those of ideal, clean faces, and can be many times the measured ones, above all on diamond, SiC and nitrides.", "warnings": ["r²SCAN often makes a magnetic metal's moments too large, as it may MnSb's.", "Nothing tests how far the two crystals would react in time, or whether this interface could be grown. Other faces, endings or oxygen contents can give very different values."], "caution": "Some of these results are doubtful; see the notes after them.", "substrate": {"formula": "BaTiO3", "space_group": "R3m", "lattice_lengths_A": [5.654, 5.654, 6.944], "face": "(11-20)", "cells_in_the_ending": 1, "outer_planes_before_relaxing": "O, BaTiO at 1.4 Å, O₂ at 2.8 Å (the cut goes through a plane of O₂, and leaves it partly filled, with O)", "on_the_relaxed_bare_face": "each element's outermost atom lies at a depth of 0.0 Å for O, 1.0 Å for Ba and 1.2 Å for Ti", "hse06_gap_eV": 3.67, "r2scan_rvv10_gap_without_spin_orbit_coupling_eV": 2.6, "spin_orbit_coupling_included": true, "bare_ionisation_energy_eV": 7.01, "bare_electron_affinity_eV": 3.35}, "film": {"formula": "MnSb", "space_group": "P6_3/mmc", "lattice_lengths_A": [4.125, 4.125, 5.763], "face": "(10-10)", "cells_in_the_ending": 1, "outer_planes_before_relaxing": "Sb, Mn₂ at 1.2 Å, Sb at 2.4 Å", "on_the_relaxed_bare_face": "each element's outermost atom lies at a depth of 0.0 Å for Sb and 1.3 Å for Mn", "note": "The lattice lengths are the unstrained crystal's, and the bare levels the strained film's.", "bare_work_function_eV": 4.69}, "fit": "1 cell of MnSb(10-10) on 1 of BaTiO₃(11-20), with [1-210] along [1-10-1], in 22.7 Å² and 51 atoms; the film is strained by −1.7% and −3.0% in the plane and +2.6% along its normal", "values": {"electron_barrier_eV": 0.24, "hole_barrier_eV": 3.43, "work_of_separation_J_per_m2": 0.56, "shortest_distance_across_A": 1.87, "interface_dipole_eV": 1.11}, "standard_errors": {"electron_barrier_eV": 0.2, "hole_barrier_eV": 0.2, "interface_dipole_eV": 0.2}, "definitions": {"electron_barrier_eV": "The substrate's conduction edge less the Fermi level.", "hole_barrier_eV": "The Fermi level less the substrate's valence edge.", "work_of_separation_J_per_m2": "The energy to part the interface into two relaxed slabs, with the film still strained.", "shortest_distance_across_A": "The shortest distance between an atom of the substrate and one of the film.", "interface_dipole_eV": "How far joining raises the film's levels against the substrate's, from where a common vacuum level puts them.", "standard_errors": "Rough allowances for tied endings, a field in a slab, charge in r²SCAN's bands or a semimetal's gap on the k-mesh. They aren't statistical, and leave out the method's own error."}, "search": ["the learned potential PET-MAD, with D3's dispersion, relaxed 32 placings, and has a work of separation of 1.74 J/m² for this one", "BaTiO₃ ends, before relaxing and in one cell of its face, in O, BaTiO at 1.4 Å, O₂ at 2.8 Å (the cut goes through a plane of O₂, and leaves it partly filled, with O)", "MnSb ends, before relaxing and in one cell of its face, in Sb, Mn₂ at 1.2 Å, Sb at 2.4 Å", "the potential has no spin, and was given V in place of Mn", "in the search, magnetic MnSb kept its bulk's structure throughout"], "other_endings": [], "bonding": "shortest distance across 1.87 Å (Mn–O, the film's atom first); contacts within 1.17 times their covalent radii and 0.7 Å of both atoms' shortest: Mn–O 8.8 per nm² at 1.87 Å, Sb–Ti 4.4 per nm² at 2.83 Å", "magnetism": ["bulk MnSb is ferromagnetic, with 3.8 µB on Mn and 3.7 µB for each formula unit, which came lowest from 6 collinear starts in VASP's r²SCAN before it was relaxed, by 80 meV for each magnetic atom; longer and non-collinear orders weren't tried, and the real crystal's may differ", "in our DFT code's spheres, which differ from VASP's, its magnetic atoms nearest the interface have 3.2 µB on Mn, against 3.9 µB on Mn at the bare face; inside the slab they have 3.7 µB on Mn", "with spins started as in the bulk, the joined cell has 29.7 µB, and its parts 29.1"], "moments_of_the_structures_atoms_bohr_magnetons": [0.0, 0.0, 0.0, 0.0, 0.0, 0.0, 0.0, 0.0, -0.0, -0.0, 0.0, 0.0, 0.01, -0.0, -0.0, -0.0, 0.0, 0.03, -0.0, -0.0, -0.0, 0.0, 0.11, -0.01, -0.01, -0.01, 0.0, 0.17, -0.01, -0.01, -0.01, 0.01, 0.1, -0.01, 0.1, -0.2, 3.91, 3.91, -0.16, -0.17, 3.7, 3.7, -0.16, -0.16, 3.72, 3.73, -0.17, -0.18, 3.18, 3.18, -0.13], "structure": {"cell_A": [[4.002, 0.0, 0.0], [0.015, 5.664, 0.0], [0.0, 0.0, 48.0]], "symbols": "O Ba Ti O O O Ba Ti O O O Ba Ti O O O Ba Ti O O O Ba Ti O O O Ba Ti O O O Ba Ti O O Sb Mn Mn Sb Sb Mn Mn Sb Sb Mn Mn Sb Sb Mn Mn Sb", "substrate_atoms": 35, "positions_from_the_learned_potential_A": [[1.98, 4.23, 6.96], [4.0, 5.64, 8.0], [2.0, 3.03, 8.22], [3.96, 2.67, 8.14], [1.97, 4.16, 9.63], [1.96, 1.24, 9.48], [4.01, 2.82, 10.99], [2.06, 0.08, 10.94], [3.94, 5.61, 10.94], [1.96, 1.34, 12.36], [1.97, 4.17, 12.39], [4.01, 5.66, 13.79], [2.05, 2.89, 13.79], [3.94, 2.77, 13.79], [1.97, 4.17, 15.19], [1.96, 1.34, 15.22], [4.01, 2.83, 16.62], [2.04, 0.05, 16.62], [3.95, 5.6, 16.62], [1.96, 1.34, 18.01], [1.97, 4.17, 18.05], [4.01, 5.66, 19.44], [2.05, 2.89, 19.44], [3.94, 2.77, 19.44], [1.98, 4.19, 20.9], [1.97, 1.36, 20.95], [4.01, 2.79, 22.22], [2.03, 5.66, 22.25], [3.96, 5.6, 22.32], [1.95, 1.25, 23.82], [1.97, 4.2, 23.77], [4.0, 5.58, 25.22], [2.07, 2.79, 24.9], [3.94, 2.73, 25.05], [3.9, 0.84, 27.6], [3.9, 0.8, 41.04], [1.9, 2.22, 39.81], [1.91, 5.05, 39.81], [3.91, 3.64, 38.59], [1.9, 0.8, 37.37], [3.9, 2.22, 36.15], [3.91, 5.05, 36.15], [1.91, 3.64, 34.93], [3.9, 0.8, 33.71], [1.9, 2.22, 32.49], [1.91, 5.05, 32.49], [3.91, 3.64, 31.26], [1.9, 0.8, 30.04], [3.9, 2.22, 28.82], [3.91, 5.05, 28.82], [1.91, 3.64, 27.6]], "relaxed_positions_A": [[1.98, 4.23, 6.96], [4.0, 5.64, 8.0], [2.0, 3.03, 8.22], [3.96, 2.67, 8.14], [1.97, 4.16, 9.63], [1.96, 1.24, 9.48], [4.01, 2.82, 10.99], [2.06, 0.08, 10.94], [3.94, 5.61, 10.94], [1.96, 1.34, 12.36], [1.97, 4.17, 12.39], [4.01, 5.66, 13.79], [2.05, 2.89, 13.79], [3.94, 2.77, 13.79], [1.97, 4.17, 15.19], [1.96, 1.34, 15.22], [4.01, 2.83, 16.62], [2.04, 0.05, 16.62], [3.95, 5.6, 16.62], [1.96, 1.34, 18.01], [1.97, 4.17, 18.05], [4.01, 5.66, 19.44], [2.05, 2.89, 19.44], [3.94, 2.77, 19.44], [1.99, 4.21, 20.89], [1.97, 1.38, 20.94], [4.0, 2.81, 22.22], [1.99, 5.67, 22.22], [3.99, 5.63, 22.31], [1.96, 1.33, 23.84], [1.98, 4.27, 23.8], [4.01, 5.64, 25.22], [2.07, 2.83, 24.9], [3.94, 2.8, 25.06], [3.87, 0.48, 27.64], [3.9, 0.48, 41.2], [1.9, 1.9, 39.98], [1.91, 4.73, 39.98], [3.9, 3.32, 38.76], [1.9, 0.48, 37.54], [3.9, 1.9, 36.32], [3.91, 4.73, 36.32], [1.9, 3.32, 35.09], [3.9, 0.48, 33.87], [1.9, 1.92, 32.67], [1.91, 4.71, 32.68], [3.9, 3.31, 31.34], [1.89, 0.48, 30.34], [3.9, 1.86, 28.9], [3.9, 4.77, 28.9], [1.9, 3.31, 27.69]], "largest_force_eV_per_A": 0.032}, "notes_on_the_results": {"warnings": ["BaTiO₃'s bare levels, and so the dipole, are those of its partly filled plane, and may be far from a real surface's. So may the line-up, where the crystals hardly bond.", "The Fermi level has reached r²SCAN's own conduction band, whose carriers hold it back, so the barriers are less sure. The edges are read just behind the relaxed atoms.", "The joined cell has rearranged, moving an atom of O in BaTiO₃ by 3.0 Å, and another search could end elsewhere.", "The crystals have begun to react or mix, and the values include that. These atoms have lost at least half of their shortest bonds to their own crystal, and are bonded to the other: 1 O of BaTiO₃ (from Ti to Mn)."]}, "run_times": ["structure search with the learned potential PET-MAD and D3 (51 atoms): 129 s on 16 vCPUs (AMD EPYC).", "r²SCAN+rVV10 potentials and edges of a bulk crystal in our DFT code (5 atoms): 8 s on 16 vCPUs (Intel Xeon).", "HSE06 band edges of a bulk crystal in our DFT code (5 atoms): 6 s on 16 vCPUs (AMD EPYC).", "r²SCAN+rVV10 relaxation of a slab in our DFT code, 3 runs (16 to 51 atoms): 51 to 816 s each on 16 vCPUs (AMD EPYC, Intel Xeon).", "r²SCAN+rVV10 single point of a slab in our DFT code, 3 runs (16 to 51 atoms): 43 to 769 s each on 16 vCPUs (AMD EPYC, Intel Xeon)."]}